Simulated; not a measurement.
{"material": "P-3m1 Ba₃MgNb₂O₉(0001) on P6₃/mmc MoSe₂(0001)", "family": "junctions of semiconductors and insulators", "design": {"substrate": "MoSe2", "film": "Ba3MgNb2O9", "fit": 1}, "method": "One abrupt interface between two stoichiometric slabs in vacuum, at 0 K, with the film strained to the substrate. Each crystal was relaxed beforehand in r²SCAN+rVV10 in VASP. The learned potential PET-MAD ranked its faces and endings, and with D3 chose the arrangement, and but for a ferromagnet set the film's thinning and inner displacements and each slab's far face, which DFT holds as they are. r²SCAN+rVV10 in our DFT code (PAW, 480 eV, dipole correction) relaxed up to 6 Å on each side of the interface, and the same atoms of each slab alone, for up to three pairs of endings. The values are those of the pair with the highest work of separation less what its two cuts cost in the potential. Band edges are those of the unstrained bulk crystals in HSE06, plus any spin–orbit shift from r²SCAN in VASP, lined up by the atoms' potentials in each slab's middle, and followed to the interface along any field there.", "check_against_measurements": {"summary": "The valence offsets were compared with published measurements on 103 pairs, whatever face was measured, and the conduction offsets on 40, many of them derived from measured gaps. They were 0.91 and 0.93 eV off (root mean square). Half of the valence offsets were within 0.38 eV, but 19 missed by over 1 eV, and the worst by 3.9 eV. Sorted afterwards, those with a face that is said to be made neutral by a partly filled plane, or with a warning of a field, did no better than predicting no change, and those with a gap of over 6 eV were about 1.2 eV off. The work and the dipole are unchecked. About a fifth of the library was added after this comparison: most of its magnets, ordered alloys and semimetals, every crystal of over 24 atoms, and those with Pr, Nd or a noble gas.", "properties": {"valence offset": {"bar": "missed, with a mean error in a change of 0.92 eV, against a bar of 0.35 and 1.76 for predicting no change", "least_change_taken_as_resolved": "0.95 eV"}, "conduction offset": {"bar": "missed, with a mean error in a change of 0.70 eV, against a bar of 0.35 and 1.42 for predicting no change", "least_change_taken_as_resolved": "0.95 eV"}}}, "warnings": ["Ba₃MgNb₂O₉'s bare levels, and so the dipole, are those of its partly filled plane, and may be far from a real surface's.", "Nothing tests whether the two crystals would react, or whether this interface could be grown. Other faces, endings or oxygen contents can give very different values."], "substrate": {"formula": "MoSe2", "space_group": "P6_3/mmc", "lattice_lengths_A": [3.31, 3.31, 13.126], "face": "(0001)", "cells_in_the_ending": 1, "outer_planes_before_relaxing": "Se, Mo at 1.7 Å", "hse06_gap_eV": 1.4, "spin_orbit_coupling_included": true, "bare_ionisation_energy_eV": 5.4, "bare_electron_affinity_eV": 4.0}, "film": {"formula": "Ba3MgNb2O9", "space_group": "P-3m1", "lattice_lengths_A": [5.762, 5.762, 7.072], "face": "(0001)", "cells_in_the_ending": 2, "outer_planes_before_relaxing": "Mg, Ba₂O₆ at 1.2 Å, Nb₂ at 2.3 Å", "hse06_gap_eV": 4.26, "spin_orbit_coupling_included": true, "bare_ionisation_energy_eV": 4.87, "bare_electron_affinity_eV": 0.61}, "fit": "2 cells of Ba₃MgNb₂O₉(0001) on 6 of MoSe₂(0001), with [2-1-10] along [1-100], in 56.9 Å² and 162 atoms; the film is strained by −0.5% and −0.5% in the plane and +0.4% along its normal", "values": {"valence_offset_eV": 0.15, "conduction_offset_eV": 3.01, "work_of_separation_J_per_m2": 0.47, "shortest_distance_across_A": 3.01, "interface_dipole_eV": -0.38, "alignment": "staggered (type II), with the lower conduction edge in MoSe₂ and the higher valence edge in Ba₃MgNb₂O₉"}, "standard_errors": {}, "definitions": {"valence_offset_eV": "The film's valence edge less the substrate's.", "conduction_offset_eV": "The film's conduction edge less the substrate's.", "work_of_separation_J_per_m2": "The energy to part the interface into two relaxed slabs, with the film still strained.", "shortest_distance_across_A": "The shortest distance between an atom of the substrate and one of the film.", "interface_dipole_eV": "How far joining raises the film's levels against the substrate's, from where a common vacuum level puts them."}, "search": ["the learned potential PET-MAD, with D3's dispersion, relaxed 32 placings, and has a work of separation of 0.70 J/m² for this one", "MoSe₂ ends, before relaxing and in one cell of its face, in Se, Mo at 1.7 Å", "Ba₃MgNb₂O₉(0001) is made neutral by a partly filled outer plane, and ends, before relaxing and in 2 cells of its face, in Mg, Ba₂O₆ at 1.2 Å, Nb₂ at 2.3 Å"], "other_endings": [], "bonding": "shortest distance across 3.01 Å (Mg–Se, the film's atom first); contacts within 1.17 times their covalent radii and 0.7 Å of both atoms' shortest: Mg–Se 3.5 per nm² at 3.01–3.04 Å, Ba–Se 7.0 per nm² at 3.61–3.74 Å", "structure": {"cell_A": [[0.0, 5.733, 0.0], [-9.93, 0.0, 0.0], [0.0, 0.0, 60.48]], "symbols": "Se Mo Se Se Mo Se Se Mo Se Se Mo Se Se Mo Se Se Mo Se Se Mo Se Se Mo Se Se Mo Se Se Mo Se Se Mo Se Se Mo Se Se Mo Se Se Mo Se Se Mo Se Se Mo Se Se Mo Se Se Mo Se Se Mo Se Se Mo Se Se Mo Se Se Mo Se Se Mo Se Se Mo Se Mg Ba Ba O O O O O O Nb Nb Ba O O O Ba O O O Nb Nb O O O O O O Ba Ba Mg Mg Ba Ba O O O O O O Nb Nb Ba O O O Ba O O O Nb Nb O O O O O O Ba Ba Mg Mg Ba Ba O O O O O O Nb Nb Ba O O O Ba O O O Nb Nb O O O O O O Ba Ba Mg", "substrate_atoms": 72, "positions_from_the_learned_potential_A": [[-4.96, 0.96, 7.36], [-6.62, 1.91, 9.02], [-4.96, 0.95, 10.67], [-6.62, 1.91, 13.95], [-4.96, 0.96, 15.61], [-6.62, 1.91, 17.27], [-4.96, 0.96, 20.51], [-6.62, 1.91, 22.17], [-4.96, 0.96, 23.83], [-6.6, 1.91, 27.07], [-4.95, 0.95, 28.73], [-6.6, 1.91, 30.37], [-6.62, 3.82, 7.36], [-8.27, 4.78, 9.02], [-6.62, 3.82, 10.67], [-8.27, 4.78, 13.95], [-6.62, 3.82, 15.61], [-8.27, 4.78, 17.27], [-6.62, 3.82, 20.51], [-8.27, 4.78, 22.17], [-6.62, 3.82, 23.83], [-8.27, 4.77, 27.07], [-6.61, 3.82, 28.72], [-8.25, 4.77, 30.38], [-1.65, 0.96, 7.36], [-3.31, 1.91, 9.02], [-1.65, 0.95, 10.67], [-3.31, 1.91, 13.95], [-1.66, 0.96, 15.61], [-3.31, 1.91, 17.27], [-1.66, 0.96, 20.51], [-3.31, 1.91, 22.17], [-1.66, 0.96, 23.83], [-3.3, 1.91, 27.07], [-1.64, 0.96, 28.71], [-3.3, 1.92, 30.36], [-3.31, 3.82, 7.36], [-4.96, 4.78, 9.02], [-3.31, 3.82, 10.67], [-4.96, 4.78, 13.95], [-3.31, 3.82, 15.61], [-4.96, 4.78, 17.27], [-3.31, 3.82, 20.51], [-4.96, 4.78, 22.17], [-3.31, 3.82, 23.83], [-4.96, 4.78, 27.07], [-3.3, 3.83, 28.72], [-4.96, 4.77, 30.37], [-8.27, 0.96, 7.36], [-9.93, 1.91, 9.02], [-8.27, 0.95, 10.67], [0.0, 1.91, 13.95], [-8.27, 0.96, 15.61], [0.0, 1.91, 17.27], [-8.27, 0.96, 20.51], [0.0, 1.91, 22.17], [-8.27, 0.96, 23.83], [-9.92, 1.92, 27.07], [-8.26, 0.94, 28.72], [-9.91, 1.91, 30.37], [-9.93, 3.82, 7.36], [-1.65, 4.78, 9.02], [-9.93, 3.82, 10.67], [-1.66, 4.78, 13.95], [0.0, 3.82, 15.61], [-1.66, 4.78, 17.27], [0.0, 3.82, 20.51], [-1.66, 4.78, 22.17], [0.0, 3.82, 23.83], [-1.64, 4.78, 27.07], [-9.92, 3.83, 28.73], [-1.65, 4.79, 30.37], [-6.59, 3.82, 53.12], [-4.74, 0.95, 52.34], [-0.12, 3.83, 52.45], [-2.45, 2.43, 52.29], [-4.85, 3.81, 52.52], [-2.46, 5.21, 52.3], [-7.45, 5.32, 52.53], [-9.86, 0.94, 52.32], [-7.47, 2.32, 52.54], [-3.24, 3.82, 51.4], [-8.29, 0.96, 51.42], [-6.58, 3.82, 49.94], [-6.54, 0.95, 50.12], [-4.14, 2.38, 50.09], [-4.14, 5.26, 50.09], [-1.61, 0.95, 50.13], [-1.6, 3.82, 50.07], [-9.03, 5.23, 50.12], [-9.03, 2.4, 50.12], [-4.92, 0.95, 48.83], [-9.91, 3.82, 48.82], [-5.73, 2.35, 47.77], [-3.31, 0.95, 47.77], [-5.73, 5.29, 47.77], [-0.77, 5.22, 47.77], [-8.28, 3.82, 47.77], [-0.77, 2.42, 47.77], [-3.27, 3.82, 47.72], [-8.24, 0.95, 47.72], [-6.58, 3.82, 46.54], [-1.62, 0.95, 46.54], [-4.93, 0.95, 45.35], [-9.89, 3.82, 45.35], [-2.46, 2.42, 45.3], [-4.88, 3.82, 45.3], [-2.47, 5.22, 45.3], [-7.43, 5.29, 45.3], [-9.84, 0.95, 45.3], [-7.43, 2.35, 45.3], [-3.27, 3.82, 44.26], [-8.24, 0.95, 44.26], [-6.58, 3.82, 42.99], [-6.58, 0.95, 42.98], [-4.1, 2.39, 42.99], [-4.1, 5.25, 42.98], [-1.62, 0.95, 42.99], [-1.62, 3.82, 42.98], [-9.07, 5.25, 42.99], [-9.06, 2.38, 42.98], [-4.93, 0.95, 41.71], [-9.89, 3.82, 41.71], [-5.73, 2.35, 40.67], [-3.31, 0.95, 40.67], [-5.73, 5.29, 40.67], [-0.77, 5.22, 40.67], [-8.28, 3.82, 40.67], [-0.77, 2.42, 40.67], [-3.27, 3.82, 40.62], [-8.24, 0.95, 40.62], [-6.58, 3.82, 39.44], [-1.62, 0.95, 39.44], [-4.93, 0.95, 38.25], [-9.89, 3.82, 38.25], [-2.46, 2.42, 38.2], [-4.88, 3.82, 38.2], [-2.47, 5.22, 38.2], [-7.43, 5.29, 38.2], [-9.84, 0.95, 38.2], [-7.43, 2.35, 38.2], [-3.27, 3.82, 37.12], [-8.23, 0.95, 37.13], [-6.59, 3.81, 35.81], [-6.59, 0.98, 35.9], [-4.04, 2.38, 35.9], [-4.1, 5.23, 35.91], [-1.61, 0.96, 35.96], [-1.64, 3.86, 35.88], [-9.04, 5.24, 35.88], [-9.12, 2.34, 35.87], [-4.93, 0.94, 34.56], [-9.88, 3.84, 34.53], [-5.65, 2.36, 33.64], [-3.28, 0.82, 33.56], [-5.79, 5.31, 33.68], [-0.63, 5.34, 33.55], [-8.32, 3.68, 33.63], [-0.95, 2.53, 33.53], [-3.44, 3.81, 33.57], [-8.08, 0.96, 33.5], [-1.61, 0.98, 32.67]], "relaxed_positions_A": [[-4.96, 0.96, 7.36], [-6.62, 1.91, 9.02], [-4.96, 0.95, 10.67], [-6.62, 1.91, 13.95], [-4.96, 0.96, 15.61], [-6.62, 1.91, 17.27], [-4.96, 0.96, 20.51], [-6.62, 1.91, 22.17], [-4.96, 0.96, 23.83], [-6.61, 1.91, 27.09], [-4.96, 0.95, 28.75], [-6.6, 1.91, 30.41], [-6.62, 3.82, 7.36], [-8.27, 4.78, 9.02], [-6.62, 3.82, 10.67], [-8.27, 4.78, 13.95], [-6.62, 3.82, 15.61], [-8.27, 4.78, 17.27], [-6.62, 3.82, 20.51], [-8.27, 4.78, 22.17], [-6.62, 3.82, 23.83], [-8.26, 4.77, 27.09], [-6.61, 3.82, 28.75], [-8.26, 4.77, 30.42], [-1.65, 0.96, 7.36], [-3.31, 1.91, 9.02], [-1.65, 0.95, 10.67], [-3.31, 1.91, 13.95], [-1.66, 0.96, 15.61], [-3.31, 1.91, 17.27], [-1.66, 0.96, 20.51], [-3.31, 1.91, 22.17], [-1.66, 0.96, 23.83], [-3.3, 1.91, 27.09], [-1.64, 0.96, 28.74], [-3.31, 1.92, 30.39], [-3.31, 3.82, 7.36], [-4.96, 4.78, 9.02], [-3.31, 3.82, 10.67], [-4.96, 4.78, 13.95], [-3.31, 3.82, 15.61], [-4.96, 4.78, 17.27], [-3.31, 3.82, 20.51], [-4.96, 4.78, 22.17], [-3.31, 3.82, 23.83], [-4.96, 4.78, 27.08], [-3.31, 3.83, 28.73], [-4.96, 4.78, 30.41], [-8.27, 0.96, 7.36], [-9.93, 1.91, 9.02], [-8.27, 0.95, 10.67], [0.0, 1.91, 13.95], [-8.27, 0.96, 15.61], [0.0, 1.91, 17.27], [-8.27, 0.96, 20.51], [0.0, 1.91, 22.17], [-8.27, 0.96, 23.83], [-9.91, 1.91, 27.09], [-8.25, 0.95, 28.74], [-9.9, 1.91, 30.39], [-9.93, 3.82, 7.36], [-1.65, 4.78, 9.02], [-9.93, 3.82, 10.67], [-1.66, 4.78, 13.95], [0.0, 3.82, 15.61], [-1.66, 4.78, 17.27], [0.0, 3.82, 20.51], [-1.66, 4.78, 22.17], [0.0, 3.82, 23.83], [-1.64, 4.78, 27.09], [-9.91, 3.83, 28.75], [-1.65, 4.77, 30.39], [-6.59, 3.82, 53.08], [-4.75, 0.95, 52.31], [-0.12, 3.82, 52.41], [-2.45, 2.42, 52.26], [-4.86, 3.8, 52.49], [-2.46, 5.21, 52.27], [-7.46, 5.32, 52.5], [-9.87, 0.94, 52.29], [-7.47, 2.32, 52.5], [-3.24, 3.82, 51.37], [-8.3, 0.95, 51.39], [-6.59, 3.82, 49.9], [-6.55, 0.95, 50.09], [-4.14, 2.38, 50.06], [-4.15, 5.25, 50.06], [-1.62, 0.95, 50.1], [-1.61, 3.82, 50.04], [-9.04, 5.22, 50.09], [-9.04, 2.4, 50.09], [-4.93, 0.95, 48.8], [-9.91, 3.82, 48.79], [-5.74, 2.35, 47.74], [-3.32, 0.95, 47.74], [-5.74, 5.29, 47.74], [-0.77, 5.21, 47.74], [-8.29, 3.81, 47.74], [-0.77, 2.42, 47.74], [-3.28, 3.82, 47.68], [-8.24, 0.95, 47.68], [-6.59, 3.82, 46.5], [-1.62, 0.95, 46.5], [-4.93, 0.95, 45.32], [-9.9, 3.82, 45.32], [-2.47, 2.42, 45.27], [-4.89, 3.82, 45.27], [-2.48, 5.21, 45.27], [-7.43, 5.28, 45.27], [-9.85, 0.95, 45.27], [-7.44, 2.35, 45.27], [-3.28, 3.82, 44.22], [-8.24, 0.95, 44.22], [-6.59, 3.82, 42.95], [-6.59, 0.95, 42.95], [-4.11, 2.38, 42.96], [-4.11, 5.25, 42.95], [-1.62, 0.95, 42.95], [-1.62, 3.81, 42.95], [-9.07, 5.25, 42.96], [-9.07, 2.38, 42.95], [-4.93, 0.95, 41.68], [-9.9, 3.82, 41.68], [-5.74, 2.35, 40.64], [-3.32, 0.95, 40.64], [-5.74, 5.29, 40.64], [-0.77, 5.21, 40.64], [-8.29, 3.81, 40.64], [-0.77, 2.42, 40.64], [-3.28, 3.82, 40.58], [-8.24, 0.95, 40.58], [-6.59, 3.82, 39.4], [-1.62, 0.95, 39.4], [-4.93, 0.95, 38.22], [-9.9, 3.82, 38.22], [-2.47, 2.42, 38.17], [-4.89, 3.82, 38.17], [-2.48, 5.21, 38.17], [-7.43, 5.28, 38.17], [-9.85, 0.95, 38.17], [-7.44, 2.35, 38.17], [-3.28, 3.82, 37.12], [-8.23, 0.95, 37.13], [-6.59, 3.81, 35.8], [-6.6, 0.98, 35.86], [-4.05, 2.38, 35.85], [-4.11, 5.23, 35.86], [-1.63, 0.95, 35.97], [-1.65, 3.86, 35.83], [-9.04, 5.23, 35.83], [-9.13, 2.34, 35.81], [-4.95, 0.94, 34.53], [-9.86, 3.83, 34.52], [-5.66, 2.36, 33.59], [-3.3, 0.82, 33.49], [-5.81, 5.31, 33.62], [-0.61, 5.34, 33.5], [-8.31, 3.68, 33.58], [-0.94, 2.56, 33.46], [-3.42, 3.81, 33.61], [-8.11, 0.96, 33.55], [-1.61, 0.98, 32.74]], "largest_force_eV_per_A": 0.013}, "run_times": ["structure search with the learned potential PET-MAD and D3 (162 atoms): 397 s on 16 vCPUs (AMD EPYC).", "r²SCAN+rVV10 potentials and edges of a bulk crystal in our DFT code, 2 runs (6 to 15 atoms): 5 to 8 s each on 16 vCPUs (AMD EPYC).", "HSE06 band edges of a bulk crystal in our DFT code, 2 runs (6 to 15 atoms): 9 to 10 s each on 16 vCPUs (AMD EPYC).", "r²SCAN+rVV10 relaxation of a slab in our DFT code, 3 runs (72 to 162 atoms): 74 to 1,305 s each on 16 vCPUs (AMD EPYC, Intel Xeon).", "r²SCAN+rVV10 single point of a slab in our DFT code, 3 runs (72 to 162 atoms): 37 to 1,345 s each on 16 vCPUs (AMD EPYC, Intel Xeon)."]}